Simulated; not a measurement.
{"property": "segregation of a dopant, solute or vacancy to a planar fault", "host": "Si", "host_structure": "diamond-cubic", "fault": "extrinsic stacking fault on (1 1 1)", "guest": "B on a site of Si, at a charge of −1", "series": ["Guests on sites of Si at the extrinsic stacking fault on (1 1 1) in diamond-cubic Si"], "definition": "A segregation energy is that of the cell with the guest at a site, less that with it at the reference, 14.5 Å from the fault's middle. A negative one means that the fault binds the guest. The cell has a uniform background of opposite charge, and no free carriers. The record is for this charge alone, which needn't be the stable one.", "method": "r²SCAN in VASP 6.6.1, with plane waves and PAW, in a fixed periodic cell of 240 sites, in which the faults lie 31 Å apart and the guest 13.3 Å from its images. The learned potential PET-MAD, which knows no charge, relaxed 24 starts, with the guest or its neighbours pushed off each site. r²SCAN relaxed every atom, from each ideal site, shaken and without symmetry. It took the PAW files Si and B, and our own optimiser moved the atoms. Any Bader charges are critic2's, on VASP's grid, and any moments are within the PAW spheres. The plane waves had a cutoff of 400 eV, with Gaussian smearing of 0.01 eV, and energies are taken to zero width. The k-mesh was 2×2×1, shifted off Γ. Each final structure was run with and without spin, unless it had closed shells and a gap of over 0.4 eV, and the lower state kept. HSE06 and PBEsol repeated the main sites as single points on r²SCAN's structures, at 400 and 400 eV. The structures were scaled by 0.999 for PBEsol, which brings the pure host to that functional's own volume. HSE06 began from r²SCAN's spin, at the one k-point (¼, ¼, ¼) and with a coarser grid for the orbitals, and its energies add r²SCAN's change from those to its own mesh and grid. There is no spin–orbit coupling, and no vibration or temperature. Neighbours are listed out to 2.87 Å, or to 1.22 times the nearest one's distance if that is more. The clean fault's and the perfect crystal's values are from smaller cells, with their own meshes and cutoffs. VASP's warning BRMIX is harmless where it comes from starting a charged cell with neutral atoms' densities.", "known_errors": "No segregation energy has been checked against a measurement. Wider or longer cells moved ten guests' energies by 0.003 eV (3%) on average, and at most by 0.019. A search with about three times the starts, and harder shakes, changed one of 32 cases drawn at random by over 0.01 eV: an interstitial H, by 0.08. None of those guests had a lone pair. Any checks and tests that are quoted were made in another program, our DFT code, on like cells. On 33 cases in semiconductors, the two programs' segregation energies differed on average by 0.005 eV (2%) in r²SCAN and 0.004 (2%) in HSE06, and at most by 0.04 of 1.5 eV.", "segregation_energy_on_the_site_nearest_the_fault's_middle_eV": {"r2SCAN": 0.014, "HSE06": 0.01, "PBEsol": 0.01}, "agreement": "A method is within 0.01 of zero, so the sign is unsure. They span 0.004, or 35% of their mean size.", "lowest_site_near_the_fault": {"height_ang": -5.13, "segregation_energy_eV": {"r2SCAN": 0.012, "HSE06": 0.008, "PBEsol": 0.009}}, "sites": [{"height_ang": -1.18, "segregation_energy_eV": {"r2SCAN": 0.014, "HSE06": 0.01, "PBEsol": 0.01}, "r2SCAN": {"without_the_guest": {"stacking": "cubic", "neighbours_ang": "4 Si at 2.355"}, "neighbours_ang": "2 Si at 2.082, 2 Si at 2.085", "move_off_the_site_ang": 0.0, "bader_charge_e": -1.2, "gap_on_a_mesh_that_misses_the_band_edges_eV": 0.8}}, {"height_ang": -1.96, "segregation_energy_eV": {"r2SCAN": 0.047, "HSE06": 0.038, "PBEsol": 0.038}, "r2SCAN": {"without_the_guest": {"stacking": "hexagonal", "neighbours_ang": "3 Si at 2.356, 1 Si at 2.374"}, "neighbours_ang": "3 Si at 2.083, 1 Si at 2.105", "move_off_the_site_ang": 0.01, "bader_charge_e": -1.2, "gap_on_a_mesh_that_misses_the_band_edges_eV": 0.8}}, {"height_ang": -4.34, "segregation_energy_eV": {"r2SCAN": 0.052}, "r2SCAN": {"without_the_guest": {"stacking": "hexagonal", "neighbours_ang": "3 Si at 2.357, 1 Si at 2.374"}, "neighbours_ang": "3 Si at 2.084, 1 Si at 2.106", "move_off_the_site_ang": 0.01, "bader_charge_e": -1.1, "gap_on_a_mesh_that_misses_the_band_edges_eV": 0.81}}, {"height_ang": -5.13, "segregation_energy_eV": {"r2SCAN": 0.012, "HSE06": 0.008, "PBEsol": 0.009}, "r2SCAN": {"without_the_guest": {"stacking": "cubic", "neighbours_ang": "4 Si at 2.356"}, "neighbours_ang": "1 Si at 2.079, 3 Si at 2.085", "move_off_the_site_ang": 0.0, "bader_charge_e": -1.2, "gap_on_a_mesh_that_misses_the_band_edges_eV": 0.82}}, {"height_ang": -13.76, "segregation_energy_eV": {"r2SCAN": 0.0}, "r2SCAN": {"without_the_guest": {"stacking": "cubic", "neighbours_ang": "4 Si at 2.355"}, "neighbours_ang": "4 Si at 2.084", "move_off_the_site_ang": 0.0, "bader_charge_e": -1.2, "gap_on_a_mesh_that_misses_the_band_edges_eV": 0.92}}, {"height_ang": 14.54, "role": "the reference", "stands_at_eV": 0.0, "r2SCAN": {"without_the_guest": {"stacking": "cubic", "neighbours_ang": "4 Si at 2.355"}, "neighbours_ang": "4 Si at 2.084", "move_off_the_site_ang": 0.0, "bader_charge_e": -1.2, "gap_on_a_mesh_that_misses_the_band_edges_eV": 0.93}}], "clean_fault_r2SCAN": {"energy_mJ_per_m2": 42.3, "expansion_along_the_normal_ang": 0.036, "volume_for_each_site_ang3": 20.15}, "perfect_crystal_r2SCAN": {"space_group": "Fd-3m (227)", "unstrained_cell_to_which_the_indices_refer": {"a_ang": 5.44, "b_ang": 5.44, "c_ang": 5.44, "alpha": 90.0, "beta": 90.0, "gamma": 90.0}, "bulk_modulus_at_fixed_shape_and_sites_GPa": 98, "unstrained_gap_on_its_own_denser_mesh_eV": 0.78}, "structures_r2SCAN": {"about": "The atoms are those nearest the guest, in Å from it, with z along the fault's normal.", "cell_ang": [[11.54, -6.663, 0.0], [0.0, 13.325, 0.0], [0.0, 0.0, 31.444]], "at_a_height_of_-1.18_ang": ["B 0.000 0.000 0.000", "Si 0.001 0.002 2.080", "Si -1.702 -0.981 -0.696", "Si 1.703 -0.982 -0.694", "Si 0.000 1.966 -0.695", "Si 0.001 -2.164 3.077", "Si -1.874 1.084 3.076", "Si 1.877 1.084 3.077", "Si -1.895 -3.260 -0.013", "Si 1.896 -3.261 -0.012", "Si -3.772 -0.010 -0.013", "Si 1.876 3.273 -0.012", "Si 3.773 -0.010 -0.012", "Si -1.876 3.273 -0.012", "Si 1.893 -1.092 -3.088", "Si 0.000 2.186 -3.088", "Si -1.892 -1.092 -3.089", "Si 0.000 0.000 -3.959"], "at_the_reference": ["B 0.000 0.000 0.000", "Si 0.000 -0.001 2.082", "Si 1.704 0.983 -0.689", "Si 0.000 -1.968 -0.689", "Si -1.705 0.983 -0.690", "Si 0.000 2.163 3.078", "Si 1.875 -1.083 3.078", "Si -1.895 1.093 -3.061", "Si 1.897 1.093 -3.061", "Si -1.875 -1.083 3.079", "Si 0.001 -2.190 -3.061", "Si 1.897 3.261 -0.010", "Si -1.897 3.262 -0.010", "Si 3.774 0.011 -0.010", "Si -1.877 -3.275 -0.010", "Si -3.774 0.010 -0.010", "Si 1.877 -3.275 -0.010"]}, "run_times": ["r²SCAN relaxation of the perfect crystal, in VASP (2 atoms): 40 s on 16 vCPUs (AMD EPYC).", "r²SCAN relaxation of a fault, with single points of it and of the perfect crystal, in VASP (20 atoms): 206 s on 32 vCPUs (AMD EPYC).", "a search of a guest's sites and forms on the learned potential PET-MAD (240 atoms): 95 s on 16 vCPUs (Intel Xeon).", "r²SCAN runs of the wide cell without a guest, in VASP, 2 runs (240 atoms): 632 to 2,368 s each on 32 vCPUs (AMD EPYC, Intel Xeon).", "r²SCAN relaxation and single point of a guest at one site, in VASP, 6 runs (240 atoms): 2,425 to 4,538 s each on 32 vCPUs (AMD EPYC, Intel Xeon).", "HSE06 single points on r²SCAN's structures, in VASP, 4 runs (240 atoms): 1,722 to 3,950 s each on 32 vCPUs (AMD EPYC, Intel Xeon).", "PBEsol search for the perfect crystal's volume, in VASP (2 atoms): 10 s on 16 vCPUs (Intel Xeon).", "PBEsol single points on r²SCAN's structures, in VASP, 4 runs (240 atoms): 402 to 617 s each on 32 vCPUs (AMD EPYC)."]}